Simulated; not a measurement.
{"material": "I4₁/a SrWO₄(101) on P-3m1 SrZn₂As₂(10-11)", "family": "junctions of semiconductors and insulators", "design": {"substrate": "SrZn2As2", "film": "SrWO4", "fit": 1}, "method": "One abrupt interface between two stoichiometric slabs in vacuum, at 0 K, with the film strained to the substrate. Indices are on the axes of each space group's standard setting. Each crystal was relaxed beforehand in r²SCAN+rVV10 in VASP. The learned potential PET-MAD ranked its faces and endings, and with D3 chose the arrangement, and but for magnetic metals and some other magnets set the film's thinning and inner displacements and each slab's far face, which DFT holds as they are. r²SCAN+rVV10 in our DFT code (PAW, 480 eV, dipole correction) relaxed up to 6 Å on each side of the interface, and the same atoms of each slab alone, for up to three pairs of endings. The values are those of the pair with the highest work of separation less the cost of its two cuts, which is the potential's less what the bare slabs gain in DFT. Band edges are those of the unstrained bulk crystals in HSE06, plus any spin–orbit shift from r²SCAN in VASP, lined up by the atoms' potentials in each slab's middle, and followed to the interface along any field there.", "check_against_measurements": {"summary": "The valence offsets were compared with published measurements on 103 pairs, whatever face was measured, and the conduction offsets on 40, many of them derived from measured gaps. They were 0.91 and 0.93 eV off (root mean square). Half of the valence offsets were within 0.38 eV, but 19 missed by over 1 eV, and the worst by 3.9 eV. Sorted afterwards, those with a face that is said to be made neutral by a partly filled plane, or with a warning of a field, did no better than predicting no change, and those with a gap of over 6 eV were about 1.2 eV off. The work and the dipole are unchecked. About a fifth of the library was added after this comparison: most of its magnets, ordered alloys and semimetals, every crystal of over 24 atoms, and those with Pr, Nd or a noble gas.", "properties": {"valence offset": {"bar": "missed, with a mean error in a change of 0.92 eV, against a bar of 0.35 and 1.76 for predicting no change", "least_change_taken_as_resolved": "0.95 eV"}, "conduction offset": {"bar": "missed, with a mean error in a change of 0.70 eV, against a bar of 0.35 and 1.42 for predicting no change", "least_change_taken_as_resolved": "0.95 eV"}}}, "known_limit": "Our DFT code often warns that a k-mesh, which is shifted off Γ, lacks the crystal's symmetry. For 107 bulk crystals with that warning, the HSE06 gaps were within 0.1 eV of VASP's. Its effect on the slabs is untested.", "warnings": ["Nothing tests how far the two crystals would react in time, or whether this interface could be grown. Other faces, endings or oxygen contents can give very different values."], "caution": "Some of these results are doubtful; see the notes after them.", "substrate": {"formula": "SrZn2As2", "space_group": "P-3m1", "lattice_lengths_A": [4.202, 4.202, 7.247], "face": "(10-11)", "cells_in_the_ending": 1, "outer_planes_before_relaxing": "Zn, SrAs at 0.9 Å, As at 1.2 Å, Zn at 1.9 Å", "on_the_relaxed_bare_face": "each element's outermost atom lies at a depth of 0.0 Å for Zn, 0.1 Å for As and 0.3 Å for Sr", "hse06_gap_eV": 1.09, "r2scan_rvv10_gap_without_spin_orbit_coupling_eV": 0.73, "spin_orbit_coupling_included": true, "bare_ionisation_energy_eV": 3.84, "bare_electron_affinity_eV": 2.75}, "film": {"formula": "SrWO4", "space_group": "I4_1/a", "lattice_lengths_A": [5.406, 5.406, 11.843], "face": "(101)", "cells_in_the_ending": 1, "outer_planes_before_relaxing": "SrO, O at 0.5 Å, O at 0.9 Å, WO at 1.4 Å", "on_the_relaxed_bare_face": "each element's outermost atom lies at a depth of 0.0 Å for O, 0.3 Å for Sr and 1.2 Å for W", "note": "The lattice lengths are the unstrained crystal's, and the bare levels the strained film's.", "hse06_gap_eV": 5.95, "r2scan_rvv10_gap_without_spin_orbit_coupling_eV": 4.91, "spin_orbit_coupling_included": true, "bare_ionisation_energy_eV": 6.59, "bare_electron_affinity_eV": 0.64}, "fit": "3 cells of SrWO₄(101) on 3 of SrZn₂As₂(10-11), with [13-1] along [1-10-1], in 102.2 Å² and 249 atoms; the film is strained by +0.0% and −3.2% in the plane and +1.7% along its normal", "values": {"valence_offset_eV": -4.66, "conduction_offset_eV": 0.2, "work_of_separation_J_per_m2": 0.54, "shortest_distance_across_A": 2.19, "interface_dipole_eV": -1.91, "alignment": "straddling (type I), with the lower conduction edge in SrZn₂As₂ and the higher valence edge in SrZn₂As₂"}, "standard_errors": {}, "definitions": {"valence_offset_eV": "The film's valence edge less the substrate's.", "conduction_offset_eV": "The film's conduction edge less the substrate's.", "work_of_separation_J_per_m2": "The energy to part the interface into two relaxed slabs, with the film still strained.", "shortest_distance_across_A": "The shortest distance between an atom of the substrate and one of the film.", "interface_dipole_eV": "How far joining raises the film's levels against the substrate's, from where a common vacuum level puts them."}, "search": ["the learned potential PET-MAD, with D3's dispersion, relaxed 32 placings, and has a work of separation of 0.66 J/m² for this one", "SrZn₂As₂ ends, before relaxing and in one cell of its face, in Zn, SrAs at 0.9 Å, As at 1.2 Å, Zn at 1.9 Å", "SrWO₄ ends, before relaxing and in one cell of its face, in SrO, O at 0.5 Å, O at 0.9 Å, WO at 1.4 Å"], "other_endings": [], "bonding": "shortest distance across 2.19 Å (O–Zn, the film's atom first); contacts within 1.17 times their covalent radii and 0.7 Å of both atoms' shortest: O–Zn 1.0 per nm² at 2.19 Å, O–Sr 4.9 per nm² at 2.45–2.86 Å, Sr–Zn 2.0 per nm² at 3.19–3.28 Å, Sr–As 5.9 per nm² at 3.26–3.63 Å, Sr–Sr 1.0 per nm² at 3.54 Å", "structure": {"cell_A": [[-6.303, -8.109, 0.0], [6.303, -8.109, 0.0], [0.0, 0.0, 56.0]], "symbols": "Zn As Sr As Zn Zn As Sr As Zn Zn As Sr As Zn Zn As Sr As Zn Zn As Sr As Zn Zn As Sr As Zn Zn As Sr As Zn Zn As Sr As Zn Zn As Sr As Zn Zn As Sr As Zn Zn As Sr As Zn Zn As Sr As Zn Zn As Sr As Zn Zn As Sr As Zn Zn As Sr As Zn Zn As Sr As Zn Zn As Sr As Zn Zn As Sr As Zn Zn As Sr As Zn Zn As Sr As Zn Zn As Sr As Zn Sr O O O W O O W O O O Sr Sr O O O W O O W O O O Sr Sr O O O W O O W O O O Sr Sr O O O W O O W O O O Sr Sr O O O W O O W O O O Sr Sr O O O W O O W O O O Sr Sr O O O W O O W O O O Sr Sr O O O W O O W O O O Sr Sr O O O W O O W O O O Sr Sr O O O W O O W O O O Sr Sr O O O W O O W O O O Sr Sr O O O W O O W O O O Sr", "substrate_atoms": 105, "positions_from_the_learned_potential_A": [[-2.1, -5.23, 7.31], [-0.0, -4.0, 7.46], [4.19, -9.84, 7.65], [-2.11, -7.57, 7.85], [-0.01, -6.46, 8.77], [0.0, -3.59, 9.98], [4.2, -10.48, 10.72], [-0.01, -0.07, 10.95], [-0.0, -5.88, 11.19], [-2.1, -4.67, 11.9], [4.2, -10.02, 13.23], [0.0, -0.73, 13.99], [0.0, -6.53, 14.19], [-2.1, -4.23, 14.39], [0.0, -3.04, 15.16], [-0.0, -0.28, 16.49], [0.0, -7.2, 17.25], [-2.1, -4.9, 17.45], [-0.0, -2.6, 17.65], [4.2, -9.52, 18.41], [-0.0, -6.76, 19.74], [-2.1, -5.57, 20.5], [0.0, -3.27, 20.7], [4.2, -9.07, 20.9], [-2.1, -7.88, 21.66], [-2.1, -5.13, 22.99], [-0.01, -3.92, 23.71], [4.19, -9.67, 23.99], [-2.12, -7.44, 24.12], [0.02, -6.28, 24.87], [0.04, -3.35, 26.15], [4.22, -10.22, 27.06], [-2.27, -8.13, 27.19], [-0.07, -5.95, 27.34], [-2.04, -4.48, 27.27], [2.1, -5.23, 7.31], [-2.11, -12.11, 7.46], [-4.21, -9.84, 7.65], [2.09, -7.57, 7.85], [4.2, -6.46, 8.77], [-2.1, -11.7, 9.98], [-4.2, -10.48, 10.72], [-2.11, -8.18, 10.95], [4.2, -5.88, 11.19], [2.1, -4.67, 11.9], [-4.2, -10.02, 13.23], [-2.1, -8.84, 13.99], [4.2, -6.53, 14.19], [2.1, -4.23, 14.39], [-2.1, -11.15, 15.16], [-2.1, -8.39, 16.49], [4.2, -7.2, 17.25], [2.1, -4.9, 17.45], [-2.1, -10.7, 17.65], [-4.2, -9.52, 18.41], [4.2, -6.76, 19.74], [2.1, -5.57, 20.5], [-2.1, -11.38, 20.7], [-4.2, -9.07, 20.9], [2.1, -7.88, 21.66], [2.1, -5.13, 22.99], [-2.09, -12.06, 23.67], [-4.2, -9.77, 23.94], [2.1, -7.42, 24.13], [4.19, -6.31, 24.94], [-2.16, -11.68, 26.08], [-4.13, -10.55, 27.04], [1.19, -8.49, 29.01], [4.2, -6.01, 27.42], [2.05, -4.81, 27.79], [-0.0, -13.34, 7.31], [2.1, -12.11, 7.46], [-0.01, -9.84, 7.65], [-0.01, -15.68, 7.85], [-4.21, -6.46, 8.77], [2.1, -11.7, 9.98], [-0.0, -10.48, 10.72], [2.1, -8.18, 10.95], [-4.21, -5.88, 11.19], [0.0, -12.78, 11.9], [-0.0, -10.02, 13.23], [2.1, -8.84, 13.99], [-4.2, -6.53, 14.19], [-0.0, -12.34, 14.39], [2.1, -11.15, 15.16], [2.1, -8.39, 16.49], [-4.2, -7.2, 17.25], [0.0, -13.01, 17.45], [2.1, -10.7, 17.65], [0.0, -9.52, 18.41], [-4.2, -6.76, 19.74], [0.0, -13.68, 20.5], [2.1, -11.38, 20.7], [-0.0, -9.07, 20.9], [0.0, -15.99, 21.66], [-0.0, -13.23, 22.99], [2.1, -11.98, 23.73], [0.01, -9.7, 23.99], [0.03, -15.55, 24.17], [-4.2, -6.18, 24.84], [2.08, -11.32, 26.2], [-0.14, -10.41, 27.03], [-6.11, -8.11, 27.35], [-4.16, -5.7, 27.32], [-0.03, -12.8, 27.45], [3.11, -5.99, 48.4], [4.95, -9.79, 48.69], [0.83, -5.33, 48.22], [1.73, -2.6, 47.75], [-0.59, -6.06, 47.46], [-1.71, -4.69, 47.13], [3.25, -4.58, 46.41], [2.0, -3.32, 46.16], [-0.2, -1.51, 45.93], [0.62, -4.17, 45.42], [2.57, -7.45, 45.04], [-1.66, -3.34, 44.88], [0.93, -6.06, 43.69], [2.93, -4.57, 43.56], [-1.36, -5.31, 43.17], [-0.5, -2.57, 42.75], [-2.78, -11.46, 42.4], [2.37, -7.43, 42.11], [0.99, -4.67, 41.46], [-0.17, -3.34, 41.17], [-2.44, -12.23, 40.82], [-1.58, -4.1, 40.41], [0.43, -2.13, 40.01], [2.43, -6.04, 39.89], [-1.24, -6.06, 38.68], [0.75, -4.57, 38.55], [2.77, -8.01, 38.17], [3.62, -5.28, 37.75], [1.35, -3.35, 37.4], [0.2, -2.02, 37.11], [-1.19, -4.67, 36.46], [3.96, -6.05, 36.17], [1.69, -4.13, 35.82], [2.55, -6.8, 35.41], [4.56, -10.24, 35.0], [0.25, -6.05, 34.94], [-3.43, -11.43, 33.7], [-1.37, -4.71, 33.51], [0.58, -2.46, 33.25], [1.47, -5.21, 32.78], [-0.84, -3.29, 32.57], [-2.27, -13.05, 31.99], [2.91, -7.43, 31.19], [1.92, -5.92, 31.21], [-0.51, -3.8, 30.91], [0.44, -6.66, 30.56], [2.31, -4.77, 29.9], [4.57, -9.04, 30.17], [-3.19, -8.69, 48.4], [-1.36, -12.49, 48.69], [-5.47, -8.04, 48.22], [1.73, -13.41, 47.75], [5.71, -8.76, 47.46], [4.59, -7.4, 47.13], [-3.05, -7.29, 46.41], [-4.3, -6.02, 46.16], [-0.2, -12.32, 45.93], [0.62, -14.99, 45.42], [-3.73, -10.15, 45.04], [4.64, -6.04, 44.88], [-5.37, -8.77, 43.69], [-3.37, -7.28, 43.56], [4.94, -8.01, 43.17], [-0.5, -13.38, 42.75], [-2.78, -6.06, 42.4], [-3.93, -10.13, 42.11], [-5.32, -7.38, 41.46], [-0.17, -14.16, 41.17], [-2.44, -6.83, 40.82], [4.72, -6.8, 40.41], [0.43, -12.94, 40.01], [-3.88, -8.75, 39.89], [5.06, -8.77, 38.68], [-5.55, -7.28, 38.55], [-3.54, -10.72, 38.17], [-2.68, -7.98, 37.75], [1.35, -14.16, 37.4], [0.2, -12.84, 37.11], [5.11, -7.38, 36.46], [-2.34, -8.75, 36.17], [-4.61, -6.83, 35.82], [-3.76, -9.5, 35.41], [-1.77, -12.94, 34.99], [0.26, -0.62, 34.94], [-3.47, -6.09, 33.69], [4.96, -7.38, 33.4], [0.51, -13.32, 33.04], [-4.7, -7.82, 32.23], [-0.88, -14.18, 32.28], [-1.97, -7.51, 32.13], [-3.45, -10.23, 31.3], [-4.22, -8.71, 30.77], [-0.57, -14.93, 30.73], [0.66, -0.96, 29.77], [-3.07, -7.92, 29.63], [-1.95, -11.46, 29.81], [3.11, -11.4, 48.4], [-1.36, -7.09, 48.69], [0.83, -10.74, 48.22], [1.73, -8.01, 47.75], [-0.59, -11.46, 47.46], [-1.71, -10.1, 47.13], [3.25, -9.99, 46.41], [2.0, -8.73, 46.16], [-0.2, -6.92, 45.93], [0.62, -9.58, 45.42], [2.57, -12.86, 45.04], [-1.66, -8.75, 44.88], [0.93, -11.47, 43.69], [2.93, -9.98, 43.56], [-1.36, -10.72, 43.17], [-0.5, -7.98, 42.75], [3.52, -8.76, 42.4], [2.37, -12.84, 42.11], [0.99, -10.08, 41.46], [-0.17, -8.75, 41.17], [3.87, -9.53, 40.82], [-1.58, -9.5, 40.41], [0.43, -7.54, 40.01], [2.43, -11.45, 39.89], [-1.24, -11.47, 38.68], [0.75, -9.98, 38.55], [-3.54, -5.31, 38.17], [3.62, -10.68, 37.75], [1.35, -8.76, 37.4], [0.2, -7.43, 37.11], [-1.19, -10.08, 36.46], [-2.34, -3.34, 36.17], [1.69, -9.53, 35.82], [2.55, -12.21, 35.41], [-1.77, -7.52, 35.01], [0.24, -11.46, 34.93], [2.86, -8.73, 33.76], [-1.37, -10.05, 33.43], [0.61, -7.93, 33.18], [1.34, -10.6, 32.75], [-0.74, -8.76, 32.38], [4.21, -10.15, 32.28], [-3.45, -4.67, 31.51], [1.66, -11.48, 31.23], [-0.39, -9.42, 30.74], [0.23, -12.2, 30.49], [2.37, -10.32, 30.07], [-1.8, -5.83, 30.19]], "relaxed_positions_A": [[-2.1, -5.23, 7.31], [-0.0, -4.0, 7.46], [4.19, -9.84, 7.65], [-2.11, -7.57, 7.85], [-0.01, -6.46, 8.77], [0.0, -3.59, 9.98], [4.2, -10.48, 10.72], [-0.01, -0.07, 10.95], [-0.0, -5.88, 11.19], [-2.1, -4.67, 11.9], [4.2, -10.02, 13.23], [0.0, -0.73, 13.99], [0.0, -6.53, 14.19], [-2.1, -4.23, 14.39], [0.0, -3.04, 15.16], [0.0, -0.28, 16.49], [0.0, -7.2, 17.25], [-2.1, -4.9, 17.45], [0.0, -2.6, 17.65], [4.2, -9.52, 18.41], [0.0, -6.76, 19.74], [-2.1, -5.57, 20.5], [0.0, -3.27, 20.7], [4.2, -9.07, 20.9], [-2.1, -7.88, 21.66], [-2.1, -5.13, 22.99], [-0.02, -3.93, 23.74], [4.17, -9.67, 23.97], [-2.13, -7.45, 24.13], [0.01, -6.3, 24.86], [0.01, -3.31, 26.15], [4.19, -10.23, 27.09], [-2.28, -8.13, 27.15], [-0.1, -5.95, 27.34], [-2.08, -4.51, 27.22], [2.1, -5.23, 7.31], [-2.11, -12.11, 7.46], [-4.21, -9.84, 7.65], [2.09, -7.57, 7.85], [4.2, -6.46, 8.77], [-2.1, -11.7, 9.98], [-4.2, -10.48, 10.72], [-2.11, -8.18, 10.95], [4.2, -5.88, 11.19], [2.1, -4.67, 11.9], [-4.2, -10.02, 13.23], [-2.1, -8.84, 13.99], [4.2, -6.53, 14.19], [2.1, -4.23, 14.39], [-2.1, -11.15, 15.16], [-2.1, -8.39, 16.49], [4.2, -7.2, 17.25], [2.1, -4.9, 17.45], [-2.1, -10.7, 17.65], [-4.2, -9.52, 18.41], [4.2, -6.76, 19.74], [2.1, -5.57, 20.5], [-2.1, -11.38, 20.7], [-4.2, -9.07, 20.9], [2.1, -7.88, 21.66], [2.1, -5.13, 22.99], [-2.09, -12.08, 23.7], [-4.21, -9.76, 23.92], [2.09, -7.42, 24.15], [4.17, -6.33, 24.99], [-2.2, -11.6, 26.06], [-4.17, -10.55, 27.1], [1.25, -8.47, 28.8], [4.17, -6.07, 27.5], [2.03, -4.83, 27.77], [-0.0, -13.34, 7.31], [2.1, -12.11, 7.46], [-0.01, -9.84, 7.65], [-0.01, -15.68, 7.85], [-4.21, -6.46, 8.77], [2.1, -11.7, 9.98], [-0.0, -10.48, 10.72], [2.1, -8.18, 10.95], [-4.21, -5.88, 11.19], [0.0, -12.78, 11.9], [0.0, -10.02, 13.23], [2.1, -8.84, 13.99], [-4.2, -6.53, 14.19], [0.0, -12.34, 14.39], [2.1, -11.15, 15.16], [2.1, -8.39, 16.49], [-4.2, -7.2, 17.25], [0.0, -13.01, 17.45], [2.1, -10.7, 17.65], [0.0, -9.52, 18.41], [-4.2, -6.76, 19.74], [0.0, -13.68, 20.5], [2.1, -11.38, 20.7], [0.0, -9.07, 20.9], [0.0, -15.99, 21.66], [0.0, -13.23, 22.99], [2.09, -12.0, 23.75], [0.01, -9.7, 23.96], [0.01, -15.55, 24.17], [-4.21, -6.21, 24.85], [2.05, -11.35, 26.2], [-0.18, -10.47, 27.05], [-6.13, -8.11, 27.26], [-4.17, -5.73, 27.37], [-0.07, -12.86, 27.48], [3.16, -5.94, 48.37], [5.0, -9.74, 48.66], [0.88, -5.29, 48.19], [1.79, -2.55, 47.72], [-0.54, -6.01, 47.44], [-1.66, -4.65, 47.1], [3.3, -4.54, 46.38], [2.05, -3.27, 46.13], [-0.15, -1.46, 45.9], [0.67, -4.13, 45.4], [2.62, -7.4, 45.01], [-1.61, -3.29, 44.86], [0.98, -6.02, 43.66], [2.98, -4.53, 43.53], [-1.31, -5.26, 43.14], [-0.45, -2.52, 42.73], [-2.73, -11.41, 42.37], [2.42, -7.38, 42.08], [1.04, -4.62, 41.44], [-0.11, -3.3, 41.15], [-2.39, -12.19, 40.79], [-1.53, -4.05, 40.38], [0.48, -2.08, 39.98], [2.48, -6.0, 39.86], [-1.19, -6.02, 38.66], [0.81, -4.53, 38.53], [2.82, -7.96, 38.14], [3.68, -5.23, 37.72], [1.4, -3.31, 37.37], [0.25, -1.98, 37.08], [-1.14, -4.62, 36.43], [4.02, -6.0, 36.14], [1.74, -4.08, 35.79], [2.6, -6.75, 35.38], [4.61, -10.17, 35.0], [0.3, -6.0, 34.89], [-3.38, -11.39, 33.64], [-1.36, -4.63, 33.57], [0.63, -2.44, 33.22], [1.48, -5.16, 32.79], [-0.79, -3.28, 32.53], [-2.16, -12.96, 32.02], [2.97, -7.37, 31.28], [1.88, -5.93, 31.22], [-0.42, -3.9, 30.93], [0.43, -6.71, 30.54], [2.34, -4.8, 29.93], [4.56, -8.9, 30.13], [-3.14, -8.65, 48.37], [-1.3, -12.45, 48.66], [-5.42, -7.99, 48.19], [1.79, -13.36, 47.72], [5.76, -8.71, 47.44], [4.64, -7.35, 47.1], [-3.0, -7.24, 46.38], [-4.25, -5.98, 46.13], [-0.15, -12.28, 45.9], [0.67, -14.94, 45.4], [-3.68, -10.11, 45.01], [4.69, -6.0, 44.86], [-5.32, -8.72, 43.66], [-3.32, -7.23, 43.53], [4.99, -7.96, 43.14], [-0.45, -13.34, 42.73], [-2.73, -6.01, 42.37], [-3.88, -10.09, 42.08], [-5.27, -7.33, 41.44], [-0.11, -14.11, 41.15], [-2.39, -6.78, 40.79], [4.77, -6.75, 40.38], [0.48, -12.89, 39.98], [-3.82, -8.7, 39.86], [5.11, -8.72, 38.66], [-5.5, -7.23, 38.53], [-3.48, -10.67, 38.14], [-2.63, -7.93, 37.72], [1.4, -14.12, 37.37], [0.25, -12.79, 37.08], [5.17, -7.33, 36.43], [-2.29, -8.7, 36.14], [-4.56, -6.78, 35.79], [-3.71, -9.45, 35.38], [-1.71, -12.88, 34.99], [0.31, -0.55, 34.83], [-3.42, -6.04, 33.63], [5.0, -7.3, 33.42], [0.59, -13.28, 33.08], [-4.69, -7.84, 32.34], [-0.8, -14.11, 32.29], [-1.95, -7.47, 32.11], [-3.39, -10.2, 31.32], [-4.23, -8.7, 30.84], [-0.48, -14.88, 30.75], [0.64, -1.02, 29.89], [-3.15, -7.88, 29.67], [-1.94, -11.47, 29.79], [3.16, -11.35, 48.37], [-1.3, -7.04, 48.66], [0.88, -10.69, 48.19], [1.79, -7.96, 47.72], [-0.54, -11.42, 47.44], [-1.66, -10.05, 47.1], [3.3, -9.94, 46.38], [2.05, -8.68, 46.13], [-0.15, -6.87, 45.9], [0.67, -9.53, 45.4], [2.62, -12.81, 45.01], [-1.61, -8.7, 44.86], [0.98, -11.42, 43.66], [2.98, -9.93, 43.53], [-1.31, -10.67, 43.14], [-0.45, -7.93, 42.73], [3.58, -8.71, 42.37], [2.42, -12.79, 42.08], [1.04, -10.03, 41.44], [-0.11, -8.7, 41.15], [3.92, -9.48, 40.79], [-1.53, -9.45, 40.38], [0.48, -7.49, 39.98], [2.48, -11.4, 39.86], [-1.19, -11.42, 38.66], [0.81, -9.93, 38.53], [-3.48, -5.26, 38.14], [3.68, -10.63, 37.72], [1.4, -8.71, 37.37], [0.25, -7.38, 37.08], [-1.14, -10.03, 36.43], [-2.29, -3.3, 36.14], [1.74, -9.48, 35.79], [2.6, -12.16, 35.38], [-1.71, -7.47, 35.0], [0.29, -11.41, 34.86], [2.92, -8.68, 33.69], [-1.32, -9.98, 33.43], [0.66, -7.87, 33.16], [1.4, -10.54, 32.76], [-0.69, -8.71, 32.35], [4.29, -10.12, 32.22], [-3.37, -4.58, 31.48], [1.71, -11.41, 31.22], [-0.34, -9.4, 30.73], [0.27, -12.16, 30.54], [2.39, -10.24, 30.05], [-1.8, -5.83, 30.11]], "largest_force_eV_per_A": 0.034}, "notes_on_the_results": {"warnings": ["The joined cell has rearranged, moving an atom of Sr in SrZn₂As₂ by 1.8 Å, and another search could end elsewhere."]}, "run_times": ["structure search with the learned potential PET-MAD and D3 (249 atoms): 672 s on 16 vCPUs (AMD EPYC).", "r²SCAN+rVV10 potentials and edges of a bulk crystal in our DFT code, 2 runs (5 to 12 atoms): 5 to 6 s each on 16 vCPUs (AMD EPYC).", "HSE06 band edges of a bulk crystal in our DFT code, 2 runs (5 to 12 atoms): 7 to 15 s each on 16 vCPUs (AMD EPYC, Intel Xeon).", "r²SCAN+rVV10 relaxation of a slab in our DFT code, 3 runs (105 to 249 atoms): 146 to 1,680 s each on 16 vCPUs (AMD EPYC, Intel Xeon).", "r²SCAN+rVV10 single point of a slab in our DFT code, 3 runs (105 to 249 atoms): 50 to 291 s each on 16 vCPUs (AMD EPYC)."]}